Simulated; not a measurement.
{"formula": "ScMgZn4", "space_group": "P6/mmm", "property": "plasma frequency and Fermi velocity", "method": {"name": "r²SCAN", "program": "The DFT code and BoltzTraP2 26.3.1", "known_error": "In our tests on 28 metals, its plasma frequencies missed the measured ones by 13% in the median and were mostly too high, most of all in the magnets Fe and FeSn, at 1.7 and 2.6 times the measured."}, "notes": ["BoltzTraP2 interpolated the bands from 162 irreducible k-points. The sums over the Fermi surface are at 300 K, without spin–orbit coupling. The plasma frequency is Drude's, unscreened. All electrons are taken to have one mean free path λ, which isn't calculated. Correlations that make electrons heavier are left out."], "structure": {"cell": {"a": 4.34, "c": 6.174}, "sites": [["Sc", "1a", 0, 0, 0], ["Mg", "1b", 0, 0, 0.5], ["Zn", "4h", "1/3", "2/3", 0.2382]], "relaxed_in": "r²SCAN", "starting_structure": "a guess, made by putting other elements into another crystal's structure, and relaxing or resizing it with learned potentials"}, "values": {"plasma_frequency_eV": 5.92, "rms_fermi_velocity_1e5_m_per_s": 6.73, "resistivity_times_mean_free_path_1e-16_ohm_m2": 10.9, "lowest_plasma_frequency_eV": 5.46, "highest_plasma_frequency_eV": 6.75, "resistivity_times_mean_free_path_along_best_axis_1e-16_ohm_m2": 9.69, "resistivity_times_mean_free_path_along_worst_axis_1e-16_ohm_m2": 11.5}, "ground_state": {"method": "r²SCAN", "program": "dft", "energy_above_hull_meV_per_atom": 0, "magnetic_order": "none"}, "notes_on_the_results": {"notes": ["The plasma frequency is 5.46 eV in the ab plane and 6.75 along c, with a root mean square of 5.92. On their own k-mesh, these sums have 0.50 states per eV and atom at the Fermi level.", "The resistivity times λ is 11.5 × 10⁻¹⁶ Ω m² in the ab plane and 9.69 along c, with a harmonic mean of 10.9."]}, "run_times": {"this_property": ["r²SCAN single point with band energies, 3 runs (6 atoms, 567 k-points): from 9 s (bands at 80 k-points) to 16 s (bands at 320 k-points) on 4 vCPUs (AMD EPYC), summing to 35 s.", "BoltzTraP2, band interpolation and Boltzmann transport, 2 runs (6 atoms, 5 bands): 12 s (80 irreducible k-points) and 12 s (162 irreducible k-points) on 4 vCPUs (AMD EPYC).", "Together these used 3.9 vCPU-minutes."]}}